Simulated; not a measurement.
{"formula": "Ac2ReO5", "space_group": "I4/m", "property": "orbital make-up of the electronic states", "method": {"name": "r²SCAN, with Löwdin's projections of the states", "program": "our DFT code", "known_error": "In our tests on 61 crystals, our DFT code and VASP agreed within 0.05 eV on a centre and 1 point on a share nine times in ten, but another choice of orbitals often changes a share by 10 to 60% of itself, and typically moves a centre by 0.1 eV, or by 0.3 for an early metal's d and 0.7 for a metal's p."}, "notes": ["Our DFT code projects the states on free atoms' orbitals, made orthogonal by Löwdin's method, and our own script averages over energy, so counts and shares are approximate.", "A shell's centre is the mean energy of the middle 80% of its filled states, over all its element's atoms, and its marks are the means around their 10% and 90% points. Its count includes its share of the bonds, so a formally empty shell has one too.", "What a shell has below the lowest energy that is counted, as in the 2s bands of N, O and F, is left out, so its count can be short.", "Energies are from the valence-band top, and states are counted down to −12 eV. A shell may have gaps between its marks, so its centre is a mean and needn't be a level. Weight in a distant band can pull a mark far out, and the centre too.", "The shares of the highest filled and the lowest empty state are means over any states that are degenerate with them. Those within 0.3 eV can differ, since a flatter band nearby can outweigh that state.", "The rest of the states lies in shells that aren't named, such as most elements' outer s, or in no orbital, as between the atoms. Most metals' empty p shells aren't projected on, so their neighbours' counts and shares take in part of that weight.", "The d shell of Ac is wide enough to take in part of the neighbours' states, so its weight in the filled states can be too high.", "The f shell of Ac is empty in the free atom, so its count is mixed in from other states, and its weight in the filled states depends much on the projection.", "These states are calculated without spin–orbit coupling, which would split Re 5d.", "The remaining notes are on the crystal's structure and ground state.", "The gap in r²SCAN is typically 20 to 30% too narrow, by our tests.", "With spin–orbit coupling a gap in r²SCAN is usually too narrow, so it needn't be nearer the real one than the gap without."], "structure": {"cell": {"a": 9.166, "c": 6.22}, "sites": [["Ac", "8h", 0.1087, 0.3166, 0], ["Re", "4e", 0, 0, 0.3183], ["O", "4d", 0, 0.5, 0.25], ["O", "16i", 0.0917, 0.8176, 0.2447]], "relaxed_in": "r²SCAN", "starting_structure": "a guess, made by putting other elements into another crystal's structure, and relaxing or resizing it with learned potentials"}, "values": {"filled_shells": {"Ac 6d": {"electrons_per_atom": 1.0, "centre_eV": -3.55, "lower_mark_eV": -5.6, "upper_mark_eV": -2.0}, "Ac 5f": {"electrons_per_atom": 0.4, "centre_eV": -2.86, "lower_mark_eV": -5.2, "upper_mark_eV": -1.6}, "Re 5d": {"electrons_per_atom": 4.6, "centre_eV": -4.26, "lower_mark_eV": -5.8, "upper_mark_eV": -0.2}, "O 2p": {"electrons_per_atom": 4.7, "centre_eV": -3.23, "lower_mark_eV": -5.5, "upper_mark_eV": -1.6}}, "shares_within_0.3_eV_of_the_valence_band_top_percent": {"O 2p": 49, "Re 5d": 43, "Ac 6d": 2, "Ac 5f": 2, "the rest": 4}, "shares_within_0.3_eV_of_the_conduction_band_bottom_percent": {"Re 5d": 61, "O 2p": 29, "Ac 6d": 6, "Ac 5f": 1, "the rest": 3}, "shares_of_the_highest_filled_state_percent": {"O 2p": 51, "Re 5d": 42, "Ac 5f": 2, "Ac 6d": 1, "the rest": 4}, "shares_of_the_lowest_empty_state_percent": {"Re 5d": 60, "O 2p": 25, "Ac 6d": 12, "the rest": 2}}, "ground_state": {"method": "r²SCAN", "program": "our DFT code", "energy_above_hull_meV_per_atom": 0, "magnetic_order": "none"}, "run_times": {"this_property": ["Our DFT code, r²SCAN single point with density of states (16 atoms, 5×5×5 k-mesh, 11×11×11 k-mesh for the density of states): 68 s on 16 vCPUs (Intel Xeon)."]}}